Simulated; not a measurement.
{"film": "amorphous In–Zn oxide (In:Zn = 5:1)", "defect": "a doubly ionised oxygen vacancy", "series": "Oxygen vacancies in whole cells of amorphous In–Ga–Zn oxides, from film to film", "method": "Plane-wave PAW DFT in our DFT code, at the one k-point (¼, ¼, ¼) and at the film's own fixed lattice. r²SCAN found the structures, with the middle of a smooth cutoff at 330 eV in the searches and then at 540 eV. HSE06, DD-PBE0 and HISS are single points at those structures, at 510 eV. DD-PBE0 has 1/ε∞ = 0.244 of exact exchange, by the film's calculated ε∞, and HISS is a double range-separated hybrid. An even number of electrons was relaxed without spin, and then tested for a lower magnetic state in r²SCAN, but not in the hybrids. \"HSE06, relaxed\" has each structure converged again in HSE06. The search alone was at the k-point (½, ½, ½). A site is named by the metals about its O in the perfect film. A vacancy's site is the O's place that is left over when all O are matched to those by the least movement. The vacancy was relaxed at every O, and again with each near O halfway into it. Further starts came from a learned potential, which relaxed nine hard shakes at every O, and annealed the 16 lowest sites for 16 ps at up to 900 K. The neutral vacancy was relaxed at every O and about the lowest ionised forms, with metals drawn together, but had no anneal of its own, which may raise the level. A neutral form counts only if it keeps its electrons, though one that gives them to the conduction band may lie lower. A minimum or a hop wasn't kept if its atoms that move over 0.5 Å (16 or more, for a neutral form) form a chain across the cell, and so join their own images. A glass can relax for good when it's disturbed. So at low or limiting minima the defect was undone and the film relaxed, and any gain of over 0.05 eV was added back there, and at each minimum that is nearer to that film than to the first. That test can miss a gain, so a low site may still owe some of its depth to one. It can also find a gain that a form hadn't taken, which puts that form too high. A vacancy's O was put back in its own place and in other holes, 24 of them for the lowest sites. Hops between those minima were then tried in rounds, the likeliest to carry the flow first, by nudged elastic bands, and each saddle was converged and relaxed down both sides. It gets the lesser of their gains, and lies no lower than either. A converged elastic band also joins its own ends, at its top, and a low one that failed to was run longer, with twice the images. A band can step over a narrow saddle or a gain, or pass through a minimum or a hop that spans the cell, and so may join its ends too low. A minimum's chain across the cell was counted from the first film. But once the search had ended, up to two refused minima of charge +2 were tested further, if they lay over 0.05 eV under the lowest and had no chain as counted from a film that had relaxed for good. Each was kept if it stayed that low after more tests for a gain, and also after allowing for its change against plain vacancies in a cell four times as large. A gain that those tests found was also added back at any kept minimum that is nearer to its film than to every earlier one. The long-range barrier is the top of the lowest way that was found from a site to its own periodic image, over the cell's lowest site, without the zero-point energy. The diffusivity D is that of one defect in equilibrium on the whole periodic network, as the mean of three axes. The search aims at the lowest way in any direction, so D is often that of one channel, which repeats from cell to cell. Rates are from harmonic transition-state theory with quantum modes and no thermal expansion, times Skodje and Truhlar's tunnelling factor for a parabolic barrier. A prefactor is one saddle's rate divided by exp(−barrier/kT), so it includes the zero-point energy, which the barrier leaves out. Every method's rate has r²SCAN's prefactor, in which any other mode within 15 cm⁻¹ of zero counts as 15. The modes are the whole cell's, at the search's settings. A site's share of the time includes its vibrations' free energy, and a rate from the lowest site counts only for that site's share. Only the sites and saddles that matter most were converged at 540 eV, and have their own hybrids and modes. The rest keep the search's energies, moved as those moved on average, though a hybrid can reorder them by a few tenths of an eV. A linear fit of ours, of the hybrids' energies to interatomic distances, then picked any further minima of charge +2 that a hybrid might put under the lowest, and up to three of those were converged too. One was passed over if it lay in another relaxed film, or if its own or a neighbour's undoing showed a gain in r²SCAN, or by that fit one of over half its depth in a hybrid. No value is the fit's. It also picked saddles to converge, where their assumed heights made a hybrid's way across seem too low or too high. A step's free energy is never taken as lower than that of either end. Where unconverged minima more than halved D in that way, the weightiest were converged too. A missed hop would make D too low, and a missed deeper site too high. A real film also has rarer and deeper sites than one cell, and other defects that trap, so fewer defects should move more slowly there. A formation energy has the Fermi level at the same method's conduction edge, with the atoms at rest, counts O from ½O₂ and H from ½H₂, and has Kumagai and Oba's correction for a charge's images, as the mean over the cell's converged structures at that charge. The level is the Fermi level at which the lowest forms that were found at the two charges tie, wherever they lie in the cell. It's counted from that edge, so one in the gap is negative. D is the vacancy's, as the net flow of O that it carries, and not a tracer's. D at the edge is for the Fermi level at the conduction edge, if the ionised vacancy freely becomes the cell's lowest neutral one, which is assumed not to move. That one's hops would raise it, and a lower neutral form would lower it. It leaves out the charge +1, and the change in vibrations between those two. In, Ga and Zn count as bonded to O within 2.65, 2.35 and 2.5 Å, and to H within 2.45, 2.2 and 2.25. A bond to O is broken or made if it passes that by 0.15 Å on both sides.", "film's_making": "The film is modelled by 7 cubic, periodic and stoichiometric cells of 174 atoms, with no surface and no hydrogen of their own. A learned potential cooled each from a melt, at 30 K/ps from 1,900 to 700 K, at no pressure. Most compositions were cooled more slowly, but those like this one then tend to crystallise. 1 more of this film's cells was dropped for beginning to crystallise. r²SCAN relaxed the cells to zero pressure, though a cube keeps a shear stress of about 1 GPa, and aged them: it put a vacancy (neutral, and +2) or a proton at each O, or a hydride beside each metal atom, relaxed, undid that and relaxed again, and kept any form that was over 0.04 eV lower with no O–O or metal–metal bond. A wider search can still find lower ones. A sputtered or ALD film isn't made so, and its structure may differ.", "known_errors": "An ionised vacancy's change fills much of so small a cell, so one cell's figures are rough. In six cells of different compositions, r²SCAN's search went on with more starts at every O, about 65% more hops and a longer anneal at 1,000 K. That found a lower way across in three, by 0.10 to 0.32 eV, and moved the barrier by 0.13 eV (root mean square; 9%) and D at 300 °C by 0.9 of a decade. In 12 cells the lowest site and the two weightiest saddles were converged again in a cell eight times as large, in r²SCAN at the lower cutoff and with no new search. The heights of 19 saddles moved by 0.27 eV (root mean square; 19% of the mean barrier), and by up to 0.8, while 5 didn't converge. None of those cells was of lowered density. A minimum that is nearer to several relaxed films than to the first takes the greatest of their gains, which may be too much. At the search's own sites every method takes r²SCAN's gain, which the lowest has in about a third of the cells. Some of a site's depth in a hybrid may be a gain of the film's that r²SCAN lacks. The remaining tests were of single hops in such films. At the full cutoff and with opposite finite differences, 12 hops' r²SCAN prefactors moved by 0.08 of a decade (root mean square; 20%), but the harmonic approximation itself wasn't tested. At the same structures, 31 r²SCAN barriers differed in VASP by 0.05 eV (root mean square; 6%). Against the RPA at the same structures, 36 barriers of defects with H were on average 12% lower in r²SCAN, and 7 to 8% in HSE06 and DD-PBE0, while HISS's scattered by 12%. For 24 of bare vacancies, the root mean square difference was 5% in HSE06 and DD-PBE0, 10% in r²SCAN and 14% in HISS.", "lab_check": "We found no measured barrier or rate that is known to be this defect's, so these values are unchecked. Models of films' anneals and transistors' drift that were built on like calculations have missed their tests against measurements.", "cell": {"name": "cell 1", "atoms": "In60 Zn12 O102", "side_Å": 13.3, "film's_density_g/cm³": 6.63, "defects_per_cm³": "4e+20"}, "search": "701 relaxations and 630 tried hops gave 450 minima and 280 saddles that were kept. Of those, 5 sites and 11 tops were converged at 540 eV and kept, which in r²SCAN at 300 °C have 98% of the defect's time and 59% of the resistance. The main ones are given.", "lowest_sites": [{"site": "O 162 (In3Zn)", "film's_change": {"furthest_move": "O by 1.24 Å", "move_over_0.5_Å": "3 O, 2 In and 1 Zn", "bonds_broken": "7 In–O", "bonds_made": "4 In–O and 2 Zn–O"}, "over_the_lowest_eV": {"r²SCAN": 0.0, "HSE06": 0.0, "DD-PBE0": 0.0, "HISS": 0.0, "HSE06, relaxed": 0.0}, "share_of_the_defect's_time_in_r²SCAN": {"100 °C": "78%", "400 °C": "39%"}}, {"site": "O 162 (In3Zn)", "film's_change": {"furthest_move": "O by 1.27 Å", "move_over_0.5_Å": "3 O, 3 In and 1 Zn", "bonds_broken": "8 In–O", "bonds_made": "4 In–O and 2 Zn–O"}, "over_the_lowest_eV": {"r²SCAN": 0.06, "HSE06": 0.04, "DD-PBE0": 0.04, "HISS": 0.02, "HSE06, relaxed": 0.02}, "share_of_the_defect's_time_in_r²SCAN": {"100 °C": "13%", "400 °C": "16%"}}, {"site": "O 162 (In3Zn)", "film's_change": {"furthest_move": "O by 1.29 Å", "move_over_0.5_Å": "2 O and 1 In", "bonds_broken": "3 In–O", "bonds_made": "3 In–O and 1 Zn–O"}, "over_the_lowest_eV": {"r²SCAN": 0.21, "HSE06": 0.25, "DD-PBE0": 0.25, "HISS": 0.3, "HSE06, relaxed": 0.02}, "share_of_the_defect's_time_in_r²SCAN": {"100 °C": "3%", "400 °C": "28%"}, "notes": ["Converging it again in HSE06 moved an atom by 0.6 Å, to the same structure as another site, so the two count once in relaxed HSE06."]}], "lowest_way_across_in_r²SCAN": {"steps": 13, "sites": "O 80 (In3), O 78 (In4), O 95 (In3), O 126 (In3), O 114 (In4), O 165 (In3), O 124 (In4Zn), O 80 (In3)"}, "limiting_steps": [{"step": "the film rearranges about the defect", "top": "a saddle", "sites": ["In3", "In4"], "O_moves_Å": 0.96, "film's_change": {"furthest_move": "O by 1.29 Å", "move_over_0.5_Å": "3 O and 2 In", "bonds_broken": "2 In–O", "bonds_made": "2 In–O"}, "moving_O's_metals": "In at 2.06 Å (5 O), In at 2.06 Å (6 O), In at 2.14 Å (5 O)", "atoms_within_3.5_Å_of_the_moving_O_xyz": "O 0.00 0.00 0.00; In -1.29 0.12 1.59; In 0.23 -0.26 -2.03; In 1.99 0.26 0.73; O 0.82 0.54 2.54; O 2.55 -0.18 -1.21; In -0.66 2.77 -0.59; O -1.00 1.70 -2.19; O -1.59 2.25 1.35; O -1.60 -1.34 -2.33; O -3.21 -0.42 0.80; O 1.42 2.74 -1.30", "imaginary_wavenumber_cm⁻¹": 78, "over_the_lowest_site_eV": {"r²SCAN": 1.18, "HSE06": 1.04, "DD-PBE0": 1.06, "HISS": 0.88, "HSE06, relaxed": 1.06}, "prefactor_from_r²SCAN's_lowest_site_THz": {"100 °C": 0.19, "200 °C": 0.25, "300 °C": 0.29, "400 °C": 0.32}, "share_of_the_network's_resistance_in_r²SCAN": {"100 °C": "50%", "400 °C": "9%"}}, {"step": "the film rearranges about the defect", "top": "a saddle", "sites": ["In4", "In3"], "O_moves_Å": 1.25, "film's_change": {"furthest_move": "O by 1.25 Å", "move_over_0.5_Å": "2 O", "bonds_broken": "1 In–O", "bonds_made": "2 In–O"}, "moving_O's_metals": "In at 2.00 Å (5 O), In at 2.19 Å (5 O), In at 2.23 Å (6 O)", "atoms_within_3.5_Å_of_the_moving_O_xyz": "O 0.00 0.00 0.00; In 0.45 1.79 0.76; In -1.69 -1.38 0.22; In 1.51 -1.57 -0.47; O -0.41 -2.51 -0.94; O -2.29 -0.20 -1.51; In -1.23 1.40 -2.26; O 1.39 -2.07 1.59; O 2.42 1.76 -0.06; O -0.29 1.09 2.80; In 0.08 -1.07 2.94; O 2.23 -0.65 -2.21; O -1.90 -1.54 2.27; O -0.27 -0.19 -3.34; O -1.45 3.00 0.93", "imaginary_wavenumber_cm⁻¹": 75, "over_the_lowest_site_eV": {"r²SCAN": 1.13, "HSE06": 1.06, "DD-PBE0": 1.07, "HISS": 0.94, "HSE06, relaxed": 1.05}, "prefactor_from_r²SCAN's_lowest_site_THz": {"100 °C": 0.33, "200 °C": 0.41, "300 °C": 0.45, "400 °C": 0.48}, "share_of_the_network's_resistance_in_r²SCAN": {"100 °C": "10%", "400 °C": "18%"}}, {"step": "O moves into the vacancy", "top": "a saddle", "sites": ["In4Zn", "In3"], "O_moves_Å": 2.82, "film's_change": {"furthest_move": "O by 2.82 Å", "move_over_0.5_Å": "3 O and 1 Zn", "bonds_broken": "5 In–O", "bonds_made": "3 In–O and 1 Zn–O"}, "moving_O's_metals": "Zn at 2.08 Å (5 O), In at 2.16 Å (5 O), In at 2.29 Å (5 O), In at 2.52 Å (6 O)", "atoms_within_3.5_Å_of_the_moving_O_xyz": "O 0.00 0.00 0.00; Zn 1.22 0.33 1.65; In -1.77 -0.43 1.16; In 1.69 0.26 -1.53; In -0.70 -2.10 -1.22; O -0.14 0.89 -2.47; In -0.61 2.38 -1.02; O -0.30 -0.38 2.66; O -2.51 -0.91 -0.78; O 2.76 0.34 0.23; O 1.21 -1.64 -2.39; Zn -2.06 0.14 -2.50; O 1.41 2.95 -0.42; In 0.57 -2.72 1.81; O -1.52 -2.59 1.44; O 2.15 -1.47 2.14", "imaginary_wavenumber_cm⁻¹": 140, "over_the_lowest_site_eV": {"r²SCAN": 1.29, "HSE06": 1.28, "DD-PBE0": 1.28, "HISS": 1.27, "HSE06, relaxed": 1.25}, "prefactor_from_r²SCAN's_lowest_site_THz": {"100 °C": 24.0, "200 °C": 26.0, "300 °C": 27.0, "400 °C": 27.0}, "share_of_the_network's_resistance_in_r²SCAN": {"100 °C": "14%", "400 °C": "3%"}, "sets_the_barrier_in": ["r²SCAN"]}, {"step": "O moves into the vacancy", "top": "a saddle", "sites": ["In3", "In3"], "O_moves_Å": 1.55, "film's_change": {"furthest_move": "O by 1.55 Å", "move_over_0.5_Å": "2 O and 1 In", "bonds_broken": "3 In–O", "bonds_made": "1 In–O"}, "moving_O's_metals": "In at 1.99 Å (5 O), In at 2.08 Å (5 O)", "atoms_within_3.5_Å_of_the_moving_O_xyz": "O 0.00 0.00 0.00; In -1.43 -1.37 0.20; In 0.27 2.05 -0.21; In -1.06 0.42 -2.74; O -0.01 2.39 1.83; O -2.27 -1.11 -1.76; O 2.55 -1.12 -1.43; O -1.22 2.33 -1.73; O -0.48 -2.98 -0.94; In 0.23 -1.06 3.08; O 2.18 2.18 -1.15; O 2.22 -1.15 2.35; In 2.99 -1.59 0.51; O 0.15 -1.26 -3.24", "imaginary_wavenumber_cm⁻¹": 130, "over_the_lowest_site_eV": {"r²SCAN": 1.3, "HSE06": 1.21, "DD-PBE0": 1.22, "HISS": 1.04, "HSE06, relaxed": 1.22}, "prefactor_from_r²SCAN's_lowest_site_THz": {"100 °C": 0.2, "200 °C": 0.26, "300 °C": 0.3, "400 °C": 0.32}, "share_of_the_network's_resistance_in_r²SCAN": {"100 °C": "1%", "400 °C": "2%"}, "sets_the_barrier_in": ["HSE06", "DD-PBE0", "HSE06, relaxed"]}, {"step": "the film rearranges about the defect", "top": "a saddle", "sites": ["In3Zn", "In3Zn"], "O_moves_Å": 1.14, "film's_change": {"furthest_move": "O by 1.26 Å", "move_over_0.5_Å": "3 O", "bonds_broken": "1 In–O and 2 Zn–O", "bonds_made": "3 Zn–O"}, "moving_O's_metals": "In at 2.10 Å (5 O), In at 2.21 Å (5 O), In at 2.22 Å (5 O), Zn at 2.43 Å (4 O), Zn at 2.44 Å (5 O)", "atoms_within_3.5_Å_of_the_moving_O_xyz": "O 0.00 0.00 0.00; In -0.74 1.44 -1.32; In -0.37 -2.15 -0.32; In 1.09 -0.30 1.91; Zn -1.94 0.28 1.45; Zn 2.06 0.06 -1.30; O -0.33 -1.83 1.75; O 0.39 0.24 -2.73; O -2.04 2.03 0.46; O 2.88 -0.23 0.73; O -1.89 -1.92 -1.71; O 1.70 1.77 2.10; O 2.32 2.01 -1.30; O -2.40 0.65 -2.28", "imaginary_wavenumber_cm⁻¹": 132, "over_the_lowest_site_eV": {"r²SCAN": 1.28, "HSE06": 1.16, "DD-PBE0": 1.17, "HISS": 1.06, "HSE06, relaxed": 1.16}, "prefactor_from_r²SCAN's_lowest_site_THz": {"100 °C": 6.8, "200 °C": 7.6, "300 °C": 8.1, "400 °C": 8.5}, "share_of_the_network's_resistance_in_r²SCAN": {"100 °C": "0%", "400 °C": "1%"}, "sets_the_barrier_in": ["HISS"]}], "long-range_barrier_eV": {"r²SCAN": 1.29, "HSE06": 1.21, "DD-PBE0": 1.22, "HISS": 1.05, "HSE06, relaxed": 1.22}, "its_range_across_methods": {"eV": 0.24, "percent_of_their_mean": 20}, "that_barrier_plus_the_lowest_site's_formation_energy_eV": {"r²SCAN": 2.27, "HSE06": 2.35, "DD-PBE0": 2.93, "HISS": 3.34, "HSE06, relaxed": 2.44}, "plainly_relaxed_vacancies_over_the_lowest_site_in_r²SCAN_eV": {"least": 0.0, "median": 1.42}, "level_(+2/0)_between_the_lowest_forms,_from_the_conduction_edge_eV": {"r²SCAN": 0.67, "HSE06": 0.42, "DD-PBE0": 0.14, "HISS": -0.02, "HSE06, relaxed": 0.38}, "diffusivity": {"100 °C": {"log10_of_D_in_cm²/s": {"r²SCAN": -19.0, "HSE06": -18.1, "DD-PBE0": -18.2, "HISS": -17.0, "HSE06, relaxed": -18.0}, "range_in_decades": 2.0, "log10_of_D_at_the_edge": {"r²SCAN": -19.0, "HSE06": -18.1, "DD-PBE0": -18.2, "HISS": -17.5, "HSE06, relaxed": -18.0}}, "200 °C": {"log10_of_D_in_cm²/s": {"r²SCAN": -15.5, "HSE06": -14.6, "DD-PBE0": -14.7, "HISS": -13.8, "HSE06, relaxed": -14.5}, "range_in_decades": 1.7, "log10_of_D_at_the_edge": {"r²SCAN": -15.5, "HSE06": -14.6, "DD-PBE0": -14.7, "HISS": -14.1, "HSE06, relaxed": -14.5}}, "300 °C": {"log10_of_D_in_cm²/s": {"r²SCAN": -13.2, "HSE06": -12.3, "DD-PBE0": -12.4, "HISS": -11.6, "HSE06, relaxed": -12.3}, "range_in_decades": 1.6, "log10_of_D_at_the_edge": {"r²SCAN": -13.2, "HSE06": -12.3, "DD-PBE0": -12.4, "HSE06, relaxed": -12.3}}, "400 °C": {"log10_of_D_in_cm²/s": {"r²SCAN": -11.6, "HSE06": -10.8, "DD-PBE0": -10.9, "HISS": -10.2, "HSE06, relaxed": -10.8}, "range_in_decades": 1.4, "log10_of_D_at_the_edge": {"r²SCAN": -11.6, "HSE06": -10.8, "DD-PBE0": -10.9, "HISS": -10.4, "HSE06, relaxed": -10.8}}}, "Arrhenius_fit_of_D": {"activation_energy_eV": {"r²SCAN": 1.24, "HSE06": 1.21, "DD-PBE0": 1.22, "HISS": 1.14, "HSE06, relaxed": 1.2}, "log10_of_D0_in_cm²/s": {"r²SCAN": -2.3, "HSE06": -1.7, "DD-PBE0": -1.8, "HISS": -1.6, "HSE06, relaxed": -1.8}}, "notes": ["In the search, the defect was undone at 46 minima of charge +2, and gains of up to 0.44 eV were added back at 1 of all 450.", "Of the minima that the fit picked, 2 were passed over for a likely gain of the film's, which wasn't added back.", "At 1 of the converged sites and tops the run in relaxed HSE06 failed or moved away, so the HSE06 single point stands in, plus the others' mean change on relaxing.", "In r²SCAN the level rests on a shallow neutral vacancy, whose electrons the band would probably take in a larger cell."], "run_times": ["rough r²SCAN relaxations of a search, in our DFT code, 17 runs (174 atoms): 25 to 776 s each on 8 vCPUs (AMD EPYC, Intel Xeon).", "rough r²SCAN searches for saddles, from guesses or nudged elastic bands, with their descents, in our DFT code, 210 runs (173 atoms): 34 to 163 s each on one H200.", "rough r²SCAN relaxations of a search, in our DFT code, 169 runs (174 atoms): 8 to 45 s each on one H200.", "r²SCAN relaxation and single point, in our DFT code, 5 runs (173 atoms): 12 to 18 s each on one H200.", "single points in HSE06, DD-PBE0, HISS, with the search for lower states, in our DFT code, 16 runs (173 atoms): 37 to 85 s each on one H200.", "HSE06 relaxation and single point, in our DFT code, 5 runs (173 atoms): 21 to 29 s each on one H200.", "the whole cell's rough r²SCAN force constants, by finite differences, in our DFT code, 16 runs (173 atoms): 119 to 183 s each on one H200.", "r²SCAN saddle search and single point, in our DFT code, 11 runs (173 atoms): 12 to 18 s each on one H200.", "HSE06 saddle search and single point, in our DFT code, 10 runs (173 atoms): 31 to 45 s each on one H200.", "the molecule O₂ in each method, in our DFT code (2 atoms): 76 s on one H200."]}